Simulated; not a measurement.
{"material": "I4/mcm BaTe₂(112) on F-43m GaAs(110)", "family": "junctions of semiconductors and insulators", "design": {"substrate": "GaAs", "film": "BaTe2", "fit": 1}, "method": "One abrupt interface between two stoichiometric slabs in vacuum, at 0 K, with the film strained to the substrate. Indices are on the axes of each space group's standard setting. Each crystal was relaxed beforehand in r²SCAN+rVV10 in VASP. The learned potential PET-MAD ranked its faces and endings, and with D3 chose the arrangement, and but for magnetic metals and some other magnets set the film's thinning and inner displacements and each slab's far face, which DFT holds as they are. r²SCAN+rVV10 in our DFT code (PAW, 480 eV, dipole correction) relaxed up to 6 Å on each side of the interface, and the same atoms of each slab alone, for up to three pairs of endings. The values are those of the pair with the highest work of separation less the cost of its two cuts, which is the potential's less what the bare slabs gain in DFT. Band edges are those of the unstrained bulk crystals in HSE06, plus any spin–orbit shift from r²SCAN in VASP, lined up by the atoms' potentials in each slab's middle, and followed to the interface along any field there.", "check_against_measurements": {"summary": "The valence offsets were compared with published measurements on 103 pairs, whatever face was measured, and the conduction offsets on 40, many of them derived from measured gaps. They were 0.91 and 0.93 eV off (root mean square). Half of the valence offsets were within 0.38 eV, but 19 missed by over 1 eV, and the worst by 3.9 eV. Sorted afterwards, those with a face that is said to be made neutral by a partly filled plane, or with a warning of a field, did no better than predicting no change, and those with a gap of over 6 eV were about 1.2 eV off. The work and the dipole are unchecked. About a fifth of the library was added after this comparison: most of its magnets, ordered alloys and semimetals, every crystal of over 24 atoms, and those with Pr, Nd or a noble gas.", "properties": {"valence offset": {"bar": "missed, with a mean error in a change of 0.92 eV, against a bar of 0.35 and 1.76 for predicting no change", "least_change_taken_as_resolved": "0.95 eV"}, "conduction offset": {"bar": "missed, with a mean error in a change of 0.70 eV, against a bar of 0.35 and 1.42 for predicting no change", "least_change_taken_as_resolved": "0.95 eV"}}}, "known_limit": "Our DFT code often warns that a k-mesh, which is shifted off Γ, lacks the crystal's symmetry. For 107 bulk crystals with that warning, the HSE06 gaps were within 0.1 eV of VASP's. Its effect on the slabs is untested.", "warnings": ["Nothing tests how far the two crystals would react in time, or whether this interface could be grown. Other faces, endings or oxygen contents can give very different values."], "substrate": {"formula": "GaAs", "space_group": "F-43m", "lattice_lengths_A": [5.65, 5.65, 5.65], "face": "(110)", "cells_in_the_ending": 1, "outer_planes_before_relaxing": "GaAs, GaAs at 2.0 Å", "on_the_relaxed_bare_face": "each element's outermost atom lies at a depth of 0.0 Å for As and 0.7 Å for Ga", "hse06_gap_eV": 1.31, "r2scan_rvv10_gap_without_spin_orbit_coupling_eV": 1.02, "spin_orbit_coupling_included": true, "bare_ionisation_energy_eV": 5.17, "bare_electron_affinity_eV": 3.86}, "film": {"formula": "BaTe2", "space_group": "I4/mcm", "lattice_lengths_A": [7.206, 7.206, 8.941], "face": "(112)", "cells_in_the_ending": 1, "outer_planes_before_relaxing": "Te, Ba₂Te₂ at 0.9 Å, Te at 1.8 Å", "on_the_relaxed_bare_face": "each element's outermost atom lies at a depth of 0.0 Å for Te and 1.0 Å for Ba", "note": "The lattice lengths are the unstrained crystal's, and the bare levels the strained film's.", "hse06_gap_eV": 1.08, "r2scan_rvv10_gap_without_spin_orbit_coupling_eV": 0.75, "spin_orbit_coupling_included": true, "bare_ionisation_energy_eV": 3.95, "bare_electron_affinity_eV": 2.87}, "fit": "1 cell of BaTe₂(112) on 3 of GaAs(110), with [11-1] along [1-1-2], in 67.7 Å² and 114 atoms; the film is strained by +2.1% and −4.0% in the plane and +0.5% along its normal", "values": {"valence_offset_eV": 0.31, "conduction_offset_eV": 0.09, "work_of_separation_J_per_m2": 0.65, "shortest_distance_across_A": 2.67, "interface_dipole_eV": -0.91, "alignment": "between types I and II, as the two conduction edges are nearly level"}, "standard_errors": {}, "definitions": {"valence_offset_eV": "The film's valence edge less the substrate's.", "conduction_offset_eV": "The film's conduction edge less the substrate's.", "work_of_separation_J_per_m2": "The energy to part the interface into two relaxed slabs, with the film still strained.", "shortest_distance_across_A": "The shortest distance between an atom of the substrate and one of the film.", "interface_dipole_eV": "How far joining raises the film's levels against the substrate's, from where a common vacuum level puts them."}, "search": ["the learned potential PET-MAD, with D3's dispersion, relaxed 32 placings, and has a work of separation of 0.61 J/m² for this one", "GaAs ends, before relaxing and in one cell of its face, in GaAs, GaAs at 2.0 Å", "BaTe₂ ends, before relaxing and in one cell of its face, in Te, Ba₂Te₂ at 0.9 Å, Te at 1.8 Å"], "other_endings": [], "bonding": "shortest distance across 2.67 Å (Te–As, the film's atom first); contacts within 1.17 times their covalent radii and 0.7 Å of both atoms' shortest: Te–As 1.5 per nm² at 2.67 Å, Te–Ga 4.4 per nm² at 2.80–2.83 Å, Ba–As 3.0 per nm² at 3.15–3.33 Å", "structure": {"cell_A": [[3.995, 5.65, 0.0], [-7.99, 5.65, 0.0], [0.0, 0.0, 60.48]], "symbols": "Ga As Ga As Ga As Ga As Ga As Ga As Ga As Ga As Ga As Ga As Ga As Ga As Ga As Ga As Ga As Ga As Ga As Ga As Ga As Ga As Ga As Ga As Ga As Ga As Ga As Ga As Ga As Ga As Ga As Ga As Ga As Ga As Ga As Ga As Ga As Ga As Te Ba Ba Te Te Te Te Ba Ba Te Te Te Te Ba Ba Te Te Te Te Ba Ba Te Te Te Te Ba Ba Te Te Te Te Ba Ba Te Te Te Te Ba Ba Te Te Te", "substrate_atoms": 72, "positions_from_the_learned_potential_A": [[-2.0, 8.07, 7.67], [-4.0, 6.88, 7.0], [-4.0, 5.66, 9.16], [-6.0, 4.25, 9.26], [-2.0, 8.46, 11.25], [-4.0, 7.04, 11.22], [-3.99, 5.65, 13.24], [-5.99, 4.24, 13.24], [-2.0, 8.47, 15.23], [-3.99, 7.06, 15.23], [-3.99, 5.65, 17.23], [-5.99, 4.24, 17.23], [-2.0, 8.47, 19.23], [-3.99, 7.06, 19.23], [-3.99, 5.65, 21.23], [-5.99, 4.24, 21.23], [-2.0, 8.47, 23.22], [-3.99, 7.06, 23.22], [-3.97, 5.61, 25.18], [-6.0, 4.25, 25.19], [-2.0, 8.51, 27.18], [-4.02, 7.08, 27.12], [-3.6, 5.8, 29.11], [-5.95, 4.24, 29.23], [-6.0, 8.07, 7.67], [-0.01, 1.23, 7.0], [-0.0, 0.01, 9.16], [1.99, 4.25, 9.26], [-5.99, 8.46, 11.25], [-0.0, 1.39, 11.22], [-7.99, 5.65, 13.24], [2.0, 4.24, 13.24], [2.0, 2.82, 15.23], [0.0, 1.41, 15.23], [0.0, 0.0, 17.23], [2.0, 4.24, 17.23], [2.0, 2.82, 19.23], [0.0, 1.41, 19.23], [-7.99, 5.65, 21.23], [2.0, 4.24, 21.23], [2.0, 2.82, 23.22], [0.0, 1.41, 23.22], [3.97, 5.65, 25.25], [1.98, 4.22, 25.22], [1.94, 2.81, 27.22], [-0.02, 1.35, 27.3], [-4.13, 11.07, 29.22], [1.94, 3.98, 29.31], [-2.0, 2.42, 7.67], [-0.01, 6.88, 7.0], [-0.0, 5.66, 9.16], [-2.0, 4.25, 9.26], [-2.0, 2.81, 11.25], [-0.0, 7.04, 11.22], [0.0, 5.65, 13.24], [-2.0, 4.24, 13.24], [-2.0, 2.82, 15.23], [0.0, 7.06, 15.23], [0.0, 5.65, 17.23], [-2.0, 4.24, 17.23], [-2.0, 2.82, 19.23], [0.0, 7.06, 19.23], [0.0, 5.65, 21.23], [-2.0, 4.24, 21.23], [-2.0, 2.82, 23.22], [0.0, 7.06, 23.22], [0.02, 5.68, 25.24], [-1.96, 4.24, 25.22], [-1.96, 2.87, 27.24], [0.03, 7.13, 27.23], [0.14, 5.6, 29.12], [-1.84, 4.16, 29.31], [-3.77, 6.98, 53.48], [-0.5, 7.45, 52.39], [-4.42, 10.23, 52.4], [-1.58, 4.03, 52.56], [0.7, 2.42, 52.54], [-4.99, 5.27, 51.65], [1.98, 6.63, 50.07], [-6.63, 7.19, 49.13], [-2.62, 4.34, 49.14], [-3.75, 9.41, 49.13], [-1.5, 7.79, 49.1], [0.77, 4.93, 48.21], [-4.25, 6.27, 46.66], [-0.88, 6.83, 45.74], [-4.86, 9.66, 45.76], [-2.02, 3.38, 45.76], [0.26, 1.82, 45.74], [-5.49, 4.56, 44.84], [1.49, 5.9, 43.28], [-7.13, 6.46, 42.36], [-3.12, 3.64, 42.39], [-4.27, 8.66, 42.38], [-1.99, 7.1, 42.36], [0.25, 4.2, 41.46], [-4.77, 5.54, 39.91], [-1.4, 6.09, 38.99], [-5.38, 8.92, 39.01], [-2.54, 2.64, 39.01], [-0.26, 1.08, 38.99], [-2.01, 9.48, 38.08], [0.97, 5.17, 36.53], [-7.5, 5.76, 35.61], [-3.79, 2.93, 35.59], [-4.65, 8.06, 35.73], [-2.49, 6.32, 35.62], [-0.28, 3.36, 34.8], [-5.4, 4.98, 33.02], [-2.12, 4.89, 32.37], [-5.75, 8.42, 32.41], [0.65, 6.96, 31.51], [-0.59, 0.57, 31.88], [-2.76, 7.88, 30.8]], "relaxed_positions_A": [[-2.0, 8.07, 7.67], [-4.0, 6.88, 7.0], [-4.0, 5.66, 9.16], [-6.0, 4.25, 9.26], [-2.0, 8.46, 11.25], [-4.0, 7.04, 11.22], [-3.99, 5.65, 13.24], [-5.99, 4.24, 13.24], [-2.0, 8.47, 15.23], [-3.99, 7.06, 15.23], [-3.99, 5.65, 17.23], [-5.99, 4.24, 17.23], [-2.0, 8.47, 19.23], [-3.99, 7.06, 19.23], [-3.99, 5.65, 21.23], [-5.99, 4.24, 21.23], [-2.0, 8.47, 23.22], [-3.99, 7.06, 23.22], [-3.97, 5.61, 25.18], [-6.0, 4.25, 25.2], [-2.0, 8.5, 27.19], [-4.02, 7.08, 27.11], [-3.58, 5.8, 29.12], [-5.94, 4.27, 29.22], [-6.0, 8.07, 7.67], [-0.01, 1.23, 7.0], [-0.0, 0.01, 9.16], [1.99, 4.25, 9.26], [-5.99, 8.46, 11.25], [-0.0, 1.39, 11.22], [-7.99, 5.65, 13.24], [2.0, 4.24, 13.24], [2.0, 2.82, 15.23], [0.0, 1.41, 15.23], [0.0, 0.0, 17.23], [2.0, 4.24, 17.23], [2.0, 2.82, 19.23], [0.0, 1.41, 19.23], [-7.99, 5.65, 21.23], [2.0, 4.24, 21.23], [2.0, 2.82, 23.22], [0.0, 1.41, 23.22], [3.97, 5.65, 25.24], [1.98, 4.22, 25.22], [1.95, 2.81, 27.22], [-0.03, 1.36, 27.29], [-4.13, 11.08, 29.21], [1.95, 3.98, 29.31], [-2.0, 2.42, 7.67], [-0.01, 6.88, 7.0], [-0.0, 5.66, 9.16], [-2.0, 4.25, 9.26], [-2.0, 2.81, 11.25], [-0.0, 7.04, 11.22], [0.0, 5.65, 13.24], [-2.0, 4.24, 13.24], [-2.0, 2.82, 15.23], [0.0, 7.06, 15.23], [0.0, 5.65, 17.23], [-2.0, 4.24, 17.23], [-2.0, 2.82, 19.23], [0.0, 7.06, 19.23], [0.0, 5.65, 21.23], [-2.0, 4.24, 21.23], [-2.0, 2.82, 23.22], [0.0, 7.06, 23.22], [0.01, 5.68, 25.24], [-1.96, 4.24, 25.22], [-1.96, 2.88, 27.24], [0.03, 7.12, 27.24], [0.14, 5.58, 29.13], [-1.84, 4.15, 29.32], [-3.8, 6.98, 53.48], [-0.53, 7.45, 52.39], [-4.45, 10.23, 52.41], [-1.61, 4.03, 52.56], [0.67, 2.42, 52.55], [-5.01, 5.27, 51.65], [1.95, 6.63, 50.07], [-6.65, 7.2, 49.13], [-2.65, 4.35, 49.14], [-3.78, 9.41, 49.13], [-1.53, 7.79, 49.1], [0.74, 4.94, 48.21], [-4.27, 6.28, 46.66], [-0.91, 6.83, 45.74], [-4.89, 9.66, 45.76], [-2.04, 3.38, 45.76], [0.24, 1.82, 45.74], [-5.51, 4.57, 44.84], [1.46, 5.91, 43.29], [-7.16, 6.47, 42.37], [-3.15, 3.64, 42.39], [-4.3, 8.66, 42.39], [-2.02, 7.11, 42.36], [0.22, 4.2, 41.46], [-4.79, 5.54, 39.91], [-1.43, 6.1, 38.99], [-5.41, 8.93, 39.01], [-2.56, 2.65, 39.01], [-0.28, 1.09, 38.99], [-2.04, 9.48, 38.08], [0.94, 5.17, 36.53], [-7.52, 5.75, 35.61], [-3.81, 2.95, 35.58], [-4.66, 8.05, 35.74], [-2.47, 6.33, 35.65], [-0.29, 3.34, 34.8], [-5.39, 5.01, 33.05], [-2.1, 4.89, 32.36], [-5.75, 8.43, 32.4], [0.66, 6.97, 31.51], [-0.58, 0.57, 31.89], [-2.74, 7.91, 30.8]], "largest_force_eV_per_A": 0.048}, "run_times": ["structure search with the learned potential PET-MAD and D3 (114 atoms): 222 s on 16 vCPUs (AMD EPYC).", "r²SCAN+rVV10 potentials and edges of a bulk crystal in our DFT code, 2 runs (2 to 6 atoms): 9 to 13 s each on 16 vCPUs (Intel Xeon).", "HSE06 band edges of a bulk crystal in our DFT code, 2 runs (2 to 6 atoms): 11 to 25 s each on 16 vCPUs (AMD EPYC, Intel Xeon).", "r²SCAN+rVV10 relaxation of a slab in our DFT code, 3 runs (42 to 114 atoms): 28 to 148 s each on 16 vCPUs (AMD EPYC).", "r²SCAN+rVV10 single point of a slab in our DFT code, 3 runs (42 to 114 atoms): 25 to 141 s each on 16 vCPUs (AMD EPYC)."]}